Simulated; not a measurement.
{"property": "nucleation of a metal on a surface: a small cluster, flat against heaped", "metal": "Ni", "atoms": 5, "substrate": "monolayer 1T-PtSe₂", "series": ["Ni clusters on monolayer 1T-PtSe₂, by the number of atoms", "Clusters of 5 atoms on monolayer 1T-PtSe₂, by the metal", "Clusters of 5 Ni atoms, by the substrate"], "slab": "It's one free-standing layer. Its cell has 48 atoms.", "method": "Plane-wave PAW DFT, with a dipole correction, a 2×2 k-mesh and 0.03 eV of Gaussian smearing, from which the energies are extrapolated to none. r²SCAN+rVV10 (cutoff 570 eV) chose the structures. PBEsol (420 eV) and rev-vdW-DF2 (420 eV) relaxed those again wherever they give a value, with no wider search. Each of these has its own lattice constant. In the DFT code each final energy had a search for lower electronic states with collinear spins, which doesn't try every magnetic order. There is no spin–orbit, zero-point or thermal term, and no vibrations were calculated. The free atom is in each method's lowest state, which needn't be the real atom's.", "search": "The learned potentials PET-MAD-S v1.6.0 and PET-OMat-S v1.0.0 (with D3) and a third one relaxed 470 random, grown and altered starts, and any that split or came within 4.3 Å of its periodic image was dropped. r²SCAN+rVV10 at 450 eV on a 1×1 k-mesh shifted off Γ began to relax 27 of their low structures, and went on with 8, of which 4 had the full settings. A potential also chose some of the relaxations' steps, but every structure here ends on DFT's own forces (at most 0.06 eV/Å, or 0.08 in the other relaxed methods).", "definitions": "A cluster is heaped if an atom sits on top of others, or stands over 1.2 Å above one and clearly further from the slab, so an upright one counts. Any other is called flat, and can be tilted, puckered or even three-dimensional. Either may be a saddle. One under which a bond of the slab has parted counts apart, as reacted. Reactions, alloying and defects weren't searched for. But for their difference, the energies are of the lower of flat and heaped, and a positive binding is a gain.", "known_errors": "This method missed our own marks against measurements. In r²SCAN+rVV10, dimers' binding on metals had a median error of 47% (0.09 eV; always guessing the measured median gives 34%), too strong in 6 of 14, with the right sign in 10 of 11 changes over 0.1 eV. Lone atoms' binding, nearly all on metals, had a median error of 26% (0.53 eV; always guessing the measured median gives 15%), too strong in 21 of 26, with the right sign in 48 of 62 changes over 0.1 eV. Whether the flat cluster of six is the lower gave the observed wetting in 50 of 59 pairs, and wrongly said 'wets' in 9 and 'does not wet' in 0, while guessing that metals alone are wetted gets 50. No nitride, silica or passivated face was among these. A search of twice the effort from another seed, on 25 random pairs of this sort, ended over 0.1 eV lower for 8 of 129 structures and as much higher for 1 (by at most 1.2 eV, or 11% of that one's binding against free atoms). It found 6 forms that the first hadn't, and missed 3. With a denser mesh (and a metal one layer thicker) or a wider sheet, the binding per atom of 12 clusters of four against free atoms moved by at most 0.09 eV (2%). Heaped less flat moved by at most 0.11 eV (10% of its mean size), but for one case whose new search missed the lowest heap, by 2.0 eV.", "doubts": ["Some of these results are doubtful; see the notes after them."], "note": "Its flat form's atoms differ in height by 1.6 Å, so that form isn't a level layer.", "energies_eV": {"heaped less flat, for the whole cluster (positive if flat is lower)": {"r²SCAN+rVV10": 0.02, "rev-vdW-DF2": 0.11}, "binding per atom, against lone adatoms": {"r²SCAN+rVV10": 0.35, "PBEsol": 0.26, "rev-vdW-DF2": 0.33}, "binding of the last atom, against a lone adatom": {"r²SCAN+rVV10": 0.46, "PBEsol": 0.61, "rev-vdW-DF2": 0.69}, "energy per atom over the bulk metal": {"r²SCAN+rVV10": 1.79, "PBEsol": 1.63, "rev-vdW-DF2": 1.6}, "binding per atom, against free atoms": {"r²SCAN+rVV10": 3.06, "PBEsol": 3.83, "rev-vdW-DF2": 3.28}, "binding against two clusters, of 3 and 2 atoms": {"r²SCAN+rVV10": 1.1, "PBEsol": 0.91, "rev-vdW-DF2": 0.87}}, "agreement_on_the_sign": {"heaped less flat, for the whole cluster (positive if flat is lower)": "too close to tell, as a value is within 0.05 eV of zero", "binding per atom, against lone adatoms": "all 3 methods agree"}, "changes_of_form": ["In PBEsol the heaped cluster became flat.", "Of the heaped structures that r²SCAN+rVV10 followed, 2 reacted with the surface and 2 became flat. So the one that is given may be barely stable, or a saddle."], "reacted_over_the_lowest_intact_in_r²SCAN+rVV10_eV": -5.32, "structures_in_r²SCAN+rVV10": {"surface_cell_ang": [[14.74, 0.0], [7.37, 12.76]], "flat": {"shape": "three-dimensional", "raised_atoms": 0, "distances_between_neighbours_ang": [2.31, 2.33, 2.41, 2.42, 2.42, 2.44, 2.52], "each_atom's_nearest_in_the_slab_ang": ["Se 2.31, Se 2.34, Se 2.42, Pt 2.62", "Se 2.83", "Se 2.27, Se 2.35, Se 2.38", "Se 2.25, Se 2.28", "Se 2.19, Se 2.39"], "heights_over_the_clean_slab's_highest_atom_but_H_ang": [1.06, 2.52, 0.96, 1.16, 1.35], "largest_move_of_a_slab_atom_but_H_ang": 0.32, "bader_charge_e": 0.9, "atoms'_Hirshfeld_moments_muB": [0.1, 1.1, 0.2, 0.2, 0.1], "moment_of_the_cell_muB": 1.5, "work_function_eV": 4.44, "binding_within_the_cluster_lifted_off_and_frozen_eV": 9.72, "binding_of_that_frozen_cluster_to_the_slab_eV": 5.58, "distance_to_its_periodic_image_ang": 10.9, "atoms_from_its_middle_ang": ["Ni -0.94 -1.32 -0.35", "Ni 0.19 0.10 1.11", "Ni 0.81 1.69 -0.45", "Ni -1.52 1.13 -0.25", "Ni 1.46 -1.61 -0.06"], "nearest_slab_atoms_ang": ["Se 0.79 -0.24 -1.64", "Se -2.82 -0.34 -1.35", "Se -0.89 3.00 -1.41", "Se -1.09 -3.38 -1.38", "Se 2.57 2.95 -1.45", "Se 2.55 -3.31 -1.32", "Pt 0.80 2.03 -3.05", "Pt -1.09 -1.29 -2.97", "Pt -2.86 1.92 -2.66", "Pt 2.67 -1.27 -2.86"]}, "heaped": {"shape": "three-dimensional", "raised_atoms": 1, "distances_between_neighbours_ang": [2.3, 2.31, 2.31, 2.35, 2.38, 2.43, 2.46], "each_atom's_nearest_in_the_slab_ang": ["Se 2.89", "Se 2.28, Se 2.38, Se 2.39", "Se 2.30, Se 2.33", "Se 2.43", "Se 2.29, Se 2.37, Se 2.50"], "heights_over_the_clean_slab's_highest_atom_but_H_ang": [2.6, 1.06, 1.31, 1.77, 1.02], "largest_move_of_a_slab_atom_but_H_ang": 0.31, "bader_charge_e": 0.88, "atoms'_Hirshfeld_moments_muB": [1.0, 0.2, 0.6, 1.0, 0.5], "moment_of_the_cell_muB": 3.5, "work_function_eV": 4.42, "binding_within_the_cluster_lifted_off_and_frozen_eV": 9.88, "binding_of_that_frozen_cluster_to_the_slab_eV": 5.4, "distance_to_its_periodic_image_ang": 11.3, "atoms_from_its_middle_ang": ["Ni -0.39 0.25 1.05", "Ni -0.05 2.10 -0.49", "Ni 1.57 0.27 -0.24", "Ni 0.49 -1.72 0.21", "Ni -1.61 -0.90 -0.53"], "nearest_slab_atoms_ang": ["Se -0.10 0.24 -1.82", "Se 3.53 0.20 -1.49", "Se -1.96 -2.99 -1.60", "Se 1.66 3.32 -1.60", "Se -1.82 3.29 -1.56", "Se 1.66 -2.96 -1.52", "Se -3.67 0.08 -1.56", "Pt -2.00 -0.94 -3.16", "Pt -0.09 2.34 -3.18", "Pt 1.78 -0.91 -2.99"]}, "reacted": {"shape": "planar", "distances_between_neighbours_ang": [2.4, 2.49, 2.5, 2.76, 2.82], "each_atom's_nearest_in_the_slab_ang": ["Se 2.36, Se 2.36, Se 2.48, Pt 2.67, Pt 2.71", "Se 2.24, Se 2.32, Se 2.33", "Se 2.25, Se 2.32, Se 2.34", "Se 2.28, Se 2.31, Se 2.33, Pt 2.53", "Se 2.28, Se 2.34, Se 2.34, Pt 2.52"], "heights_over_the_clean_slab's_highest_atom_but_H_ang": [-0.55, -0.62, -0.63, -0.32, -0.38], "slab_bonds_parted": {"Pt–Se": 9}, "largest_move_of_a_slab_atom_but_H_ang": 1.9, "bader_charge_e": 2.13, "atoms'_Hirshfeld_moments_muB": [0.5, 0.5, 0.6, -0.8, -0.9], "moment_of_the_cell_muB": 0.0, "highest_filled_and_lowest_empty_level_on_the_mesh_from_the_vacuum_eV": [-5.29, -4.99], "distance_to_its_periodic_image_ang": 9.7, "atoms_from_its_middle_ang": ["Ni -0.01 0.43 -0.05", "Ni 1.22 -2.10 -0.12", "Ni -1.17 -2.07 -0.13", "Ni 2.01 1.87 0.18", "Ni -2.05 1.86 0.12"], "nearest_slab_atoms_ang": ["Se 1.99 -0.30 0.99", "Se -1.99 -0.30 0.99", "Se 3.98 2.83 0.83", "Se -3.97 2.84 0.86", "Se 1.95 -2.65 -2.25", "Se -1.93 -2.65 -2.24", "Se -0.03 2.70 0.94", "Se 0.02 -3.85 0.83", "Pt -1.35 1.31 -2.24", "Pt 1.40 1.31 -2.21", "Pt 3.69 -1.51 -0.73", "Pt -3.66 -1.51 -0.72", "Pt 0.02 -1.03 -2.28", "Pt 1.85 -4.75 -0.73", "Pt -1.83 -4.75 -0.72", "Se -1.83 3.74 -2.06", "Se 1.85 3.75 -2.07", "Se 3.70 -3.67 0.59", "Se -3.67 -3.67 0.60", "Se -3.72 0.54 -2.15", "Se 3.76 0.53 -2.17"]}}, "lone_adatom": {"binding_against_the_free_atom_eV": {"r²SCAN+rVV10": 2.71, "PBEsol": 3.57, "rev-vdW-DF2": 2.95}, "in_r²SCAN+rVV10": {"each_atom's_nearest_in_the_slab_ang": ["Se 2.24, Se 2.24, Se 2.24"], "heights_over_the_clean_slab's_highest_atom_but_H_ang": [0.22], "largest_move_of_a_slab_atom_but_H_ang": 0.21, "bader_charge_e": 0.39, "atoms'_Hirshfeld_moments_muB": [0.0], "moment_of_the_cell_muB": 0.0, "highest_filled_and_lowest_empty_level_on_the_mesh_from_the_vacuum_eV": [-5.21, -4.69]}}, "free_atom's_unpaired_electrons": {"r²SCAN+rVV10": 2.0, "PBEsol": 2.0, "rev-vdW-DF2": 2.0, "HSE06+D3(BJ)": 2.0}, "bulk_metal_cohesive_energy_eV": {"r²SCAN+rVV10": 4.85, "PBEsol": 5.46, "rev-vdW-DF2": 4.88}, "clean_slab_in_r²SCAN+rVV10": {"band_edges_from_the_vacuum_on_a_3x3_mesh_through_Gamma_eV": [-5.95, -4.36]}, "other_runs": "Those of the lone adatom, the clean slab and the other references are in this pair's record of two atoms, and each smaller cluster's in its own.", "notes_on_the_results": {"doubts": ["With 2, 3, 4 and 5 Ni a reacted structure lies lower in r²SCAN+rVV10, so the intact ones that the energies use are only metastable.", "The program questioned the state or energy of the flat cluster of 4 in HSE06+D3(BJ) (dispersion_reference_change, excitonic_instability), the heaped cluster of 4 in HSE06+D3(BJ) (excitonic_instability, unconfirmed_state) and the free atom in rev-vdW-DF2 (unfinished_search)."]}, "run_times": ["relaxations with a learned potential, and not DFT, 5 runs (53 atoms): 1 to 16 s each on one shared H100.", "search for a cluster's structures on the learned potential PET-MAD-S v1.6.0 (53 atoms): 237 s on 8 vCPUs (AMD EPYC).", "search for a cluster's structures on the learned potential PET-OMat-S v1.0.0 (53 atoms): 244 s on 8 vCPUs (Intel Xeon).", "r²SCAN+rVV10 points of a first look at a cluster, in the DFT code, 11 runs (53 atoms): 175 to 445 s each on 8 vCPUs (AMD EPYC, AMD EPYC 9755, Intel Xeon).", "r²SCAN+rVV10 points of a first look at a cluster (first steps chosen on PET-OMat-S v1.0.0, corrected to them), in the DFT code, 8 runs (53 atoms): 196 to 600 s each on 8 vCPUs (AMD EPYC, AMD EPYC 9755, Intel Xeon).", "r²SCAN+rVV10 points of a first look at a cluster (first steps chosen on PET-MAD-S v1.6.0, corrected to them), in the DFT code, 8 runs (53 atoms): 155 to 414 s each on 8 vCPUs (AMD EPYC, AMD EPYC 9755, Intel Xeon).", "r²SCAN+rVV10 points that relax a cluster, in the DFT code, 4 runs (53 atoms): 734 to 2,640 s each on 8 vCPUs (Intel Xeon).", "r²SCAN+rVV10 points that relax a cluster (first steps chosen on PET-OMat-S v1.0.0, corrected to them), in the DFT code, 3 runs (53 atoms): 386 to 770 s each on 8 vCPUs (AMD EPYC, Intel Xeon).", "r²SCAN+rVV10 points that relax a cluster (first steps chosen on PET-MAD-S v1.6.0, corrected to them), in the DFT code (53 atoms): 122 s on 8 vCPUs (AMD EPYC).", "r²SCAN+rVV10 points that relax a cluster, with the search for lower states, in the DFT code, 2 runs (53 atoms): 3,548 to 3,552 s each on 16 vCPUs (Intel Xeon).", "r²SCAN+rVV10 points that relax a cluster, with the search for lower states (first steps chosen on PET-MAD-S v1.6.0, corrected to them), in the DFT code (53 atoms): 965 s on 16 vCPUs (AMD EPYC).", "r²SCAN+rVV10 points that relax a cluster, with the search for lower states (first steps chosen on PET-OMat-S v1.0.0, corrected to them), in the DFT code (53 atoms): 2,523 s on 16 vCPUs (AMD EPYC).", "PBEsol points that relax a cluster, with the search for lower states (first steps chosen on PET-MAD-S v1.6.0, corrected to them), in the DFT code (53 atoms): 625 s on 16 vCPUs (AMD EPYC).", "rev-vdW-DF2 points that relax a cluster, with the search for lower states (first steps chosen on PET-MAD-S v1.6.0, corrected to them), in the DFT code (53 atoms): 355 s on 16 vCPUs (AMD EPYC).", "r²SCAN+rVV10 single points of a cluster lifted off its slab, with the search for lower states, in the DFT code, 2 runs (5 atoms): 1,000 to 1,226 s each on 8 vCPUs (Intel Xeon).", "PBEsol points that relax a cluster, with the search for lower states, in the DFT code (53 atoms): 795 s on 16 vCPUs (Intel Xeon).", "rev-vdW-DF2 points that relax a cluster, with the search for lower states, in the DFT code (53 atoms): 861 s on 16 vCPUs (Intel Xeon)."]}